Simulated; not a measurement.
{"formula": "Pt7SnP2", "space_group": "I4/mmm", "property": "plasma frequency and Fermi velocity", "method": {"name": "r²SCAN", "program": "The DFT code and BoltzTraP2 26.3.1", "known_error": "In our tests on 28 metals, its plasma frequencies missed the measured ones by 13% in the median and were mostly too high, most of all in the magnets Fe and FeSn, at 1.7 and 2.6 times the measured."}, "notes": ["BoltzTraP2 interpolated the bands from 2044 irreducible k-points. The sums over the Fermi surface are at 300 K, without spin–orbit coupling. The plasma frequency is Drude's, unscreened. All electrons are taken to have one mean free path λ, which isn't calculated. Correlations that make electrons heavier are left out."], "values": {"plasma_frequency_eV": 3.33, "rms_fermi_velocity_1e5_m_per_s": 5.62, "resistivity_times_mean_free_path_1e-16_ohm_m2": 27.3, "lowest_plasma_frequency_eV": 3.15, "highest_plasma_frequency_eV": 3.42, "resistivity_times_mean_free_path_along_best_axis_1e-16_ohm_m2": 26.6, "resistivity_times_mean_free_path_along_worst_axis_1e-16_ohm_m2": 28.9}, "structure": {"cell": {"a": 3.925, "c": 20.52}, "sites": [["Pt", "2a", 0, 0, 0], ["Pt", "4d", 0, 0.5, 0.25], ["Pt", "8g", 0, 0.5, 0.1054], ["Sn", "2b", 0, 0, 0.5], ["P", "4e", 0, 0, 0.174]], "relaxed_in": "r²SCAN", "starting_structure": "a guess, made by putting other elements into a known structure and scaling its cell"}, "ground_state": {"method": "r²SCAN", "program": "dft", "energy_above_hull_meV_per_atom": 67, "magnetic_order": "none"}, "notes_on_the_results": {"notes": ["The plasma frequency is 3.42 eV in the ab plane and 3.15 along c, with a root mean square of 3.33. On their own k-mesh, these sums have 0.21 states per eV and atom at the Fermi level.", "The resistivity times λ is 26.6 × 10⁻¹⁶ Ω m² in the ab plane and 28.9 along c, with a harmonic mean of 27.3.", "The remaining notes are on the crystal's structure and ground state.", "Spin–orbit coupling takes the ground state's density of states at the Fermi level from 0.22 to 0.30 per eV per atom."]}, "run_times": {"this_property": ["r²SCAN single point with band energies (10 atoms, 288 k-points, bands at 65 k-points): 12 s on 4 vCPUs (AMD EPYC).", "r²SCAN single point with band energies, 9 runs (10 atoms, 288 k-points): from 8 s (bands at 157 k-points) to 28 s (bands at 1,022 k-points) on 16 vCPUs (AMD EPYC), summing to 2.9 min.", "BoltzTraP2, band interpolation and Boltzmann transport, 5 runs (10 atoms, 10 bands): from 6 s (65 irreducible k-points) to 30 s (2,044 irreducible k-points) on 4 vCPUs (Intel Xeon), summing to 64 s.", "Together these used 52 vCPU-minutes."]}}